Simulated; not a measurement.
{"series": "Pairs of an interstitial H with a defect on a site of Si in 3C-SiC, at the charge 0", "what_changes": "the partner", "about": "These values are gathered from the members' own records, and the series may have further members that aren't given here. A pair of members is compared in the methods that have both. The methods disagree on it if two put it in opposite orders, each by more than any stated margin, and it's otherwise too close to tell if one is within that margin. Signs are counted likewise. A percentage is null where the mean size is within the margin. Agreement between methods doesn't show that they're right.", "quantities": [{"quantity": "the relaxation volume, in Å³", "methods_and_checks": ["Plane-wave PAW DFT, from supercells' stresses, with each method on its own lattice. Against measurements, and as a share of their mean size, HSE06 missed the volumes of 12 dopants in Si, Ge, GaAs and diamond by 20% on average, the pressure shifts of 16 levels in Si, Ge, GaAs and InP by 19%, and the traceless dipoles of 6 defects in Si and diamond by 26%, with every clear sign right. Most of those levels' shifts are largely the band's own. No other host was checked, and so no oxide or nitride."], "members": [{"member": "Al on a site of Si", "HSE06": 5.9, "DD-r²SCAN": 6.0, "r²SCAN": 6.1}, {"member": "B on a site of Si", "HSE06": -1.4, "DD-r²SCAN": -1.3, "r²SCAN": -1.4}, {"member": "C on a site of Si", "HSE06": -3.2, "DD-r²SCAN": -3.0, "r²SCAN": -3.0}, {"member": "P on a site of Si", "HSE06": -0.4, "DD-r²SCAN": -0.3, "r²SCAN": -0.2}, {"member": "a vacancy of Si", "HSE06": 4.1, "DD-r²SCAN": 4.0, "r²SCAN": 3.8}], "agreement": {"margin": 0.7, "all methods": {"on_each_member's_sign": {"agree": 4, "disagree": 0, "too_close_to_tell": 1}, "on_each_pair's_order": {"agree": 10, "disagree": 0}}, "DD-r²SCAN against HSE06": {"on_each_member's_sign": {"agree": 4, "disagree": 0, "too_close_to_tell": 1}, "on_each_pair's_order": {"agree": 10, "disagree": 0}, "mean_difference": 0.08, "mean_absolute_difference_as_percent_of_the_mean_size": 4.0, "mean_absolute_difference_in_changes_between_members_as_percent_of_their_mean_size": 2.5}, "r²SCAN against HSE06": {"on_each_member's_sign": {"agree": 4, "disagree": 0, "too_close_to_tell": 1}, "on_each_pair's_order": {"agree": 10, "disagree": 0}, "mean_difference": 0.06, "mean_absolute_difference_as_percent_of_the_mean_size": 6.0, "mean_absolute_difference_in_changes_between_members_as_percent_of_their_mean_size": 5.1}}}]}